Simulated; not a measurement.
{"material": "Fm-3m NiSi₂(110) on P4₂/mnm MgF₂(110)", "family": "metals on semiconductors and insulators", "design": {"substrate": "MgF2", "film": "NiSi2", "fit": 1}, "method": "One abrupt interface between two stoichiometric slabs in vacuum, at 0 K, with the film strained to the substrate. Indices are on the axes of each space group's standard setting. Each crystal was relaxed beforehand in r²SCAN+rVV10 in VASP. The learned potential PET-MAD ranked its faces and endings, and with D3 chose the arrangement, and but for magnetic metals and some other magnets set the film's thinning and inner displacements and each slab's far face, which DFT holds as they are. r²SCAN+rVV10 in our DFT code (PAW, 480 eV, dipole correction) relaxed up to 6 Å on each side of the interface, and the same atoms of each slab alone, for up to three pairs of endings. The values are those of the pair with the highest work of separation less the cost of its two cuts, which is the potential's less what the bare slabs gain in DFT. Band edges are those of the unstrained bulk crystals in HSE06, plus any spin–orbit shift from r²SCAN in VASP, lined up by the atoms' potentials in each slab's middle, and followed to the interface along any field there.", "check_against_measurements": {"summary": "The barriers were compared with published measurements on 249 pairs, whatever face was measured and with a pair's two barriers related by its measured gap, and were 0.45 eV off for electrons and 0.53 for holes (root mean square), with the largest misses on wide gaps. Their differences between two substrates under one metal beat predicting none, though for electrons only narrowly without the gaps of over 5 eV, but those between two metals on one substrate didn't: they were 0.44 eV off against 0.38, though 70% of those measured at 0.2 eV or more had the right sign. The works were compared with those of 62 pairs, mostly from liquid drops on ceramics or glass and then raised by 28% (the median by which the solid metals' calculated surface energies exceed their liquids' measured surface tensions), and were 0.76 J/m² too high on average, most of all on nitrides, SiC and diamond, and their differences were worse than predicting none (1.04 against 0.54 J/m²). The dipole is unchecked. Where two metals' barriers were calculated to differ by 0.65 eV or more, the measured difference was typically a third of that, so a ranking of metals is the calculation's, and may not hold in real contacts. The 25 electron barriers that were calculated at 0.6 eV or less, with 1.5 eV or more for holes, were 0.5 eV too low on average. About a fifth of the library was added after this comparison: most of its magnets, ordered alloys and semimetals, every crystal of over 24 atoms, and those with Pr, Nd or a noble gas. Eleven electron barriers with those metals, seven of them Cr's, were then 0.77 eV off, or 0.43 without Cr on BN, which was 2.2 eV too low. Three more were stopped unfinished.", "properties": {"electron barrier": {"bar": "missed, with an error in a change of substrate of 0.63 eV, against a bar of 0.40 and 1.31 for predicting no change", "least_change_taken_as_resolved": "0.65 eV"}, "hole barrier": {"bar": "missed, with an error in a change of substrate of 0.80 eV, against a bar of 0.40 and 1.71 for predicting no change", "least_change_taken_as_resolved": "0.8 eV"}}, "failed": {"a barrier's change between two metals on one substrate": "an error of 0.44 eV, against a bar of 0.40 and 0.38 for predicting no change", "work of separation": "an error in a change of 1.04 J/m², against a bar of 0.45 and 0.54 for predicting no change"}}, "known_limit": "Against measurements of liquid metals on crystals with a gap, this method's works of separation did worse than predicting no change. They are those of ideal, clean faces, and can be many times the measured ones, above all on diamond, SiC and nitrides.", "warnings": ["Nothing tests how far the two crystals would react in time, or whether this interface could be grown. Other faces, endings or oxygen contents can give very different values."], "substrate": {"formula": "MgF2", "space_group": "P4_2/mnm", "lattice_lengths_A": [4.586, 4.586, 3.027], "face": "(110)", "cells_in_the_ending": 1, "outer_planes_before_relaxing": "F, Mg₂F₂ at 1.3 Å, F at 2.6 Å", "on_the_relaxed_bare_face": "each element's outermost atom lies at a depth of 0.0 Å for F and 1.1 Å for Mg", "hse06_gap_eV": 9.63, "r2scan_rvv10_gap_without_spin_orbit_coupling_eV": 8.14, "spin_orbit_coupling_included": false, "bare_ionisation_energy_eV": 11.38, "bare_electron_affinity_eV": 1.75}, "film": {"formula": "NiSi2", "space_group": "Fm-3m", "lattice_lengths_A": [5.375, 5.375, 5.375], "face": "(110)", "cells_in_the_ending": 1, "outer_planes_before_relaxing": "NiSi₂, NiSi₂ at 1.9 Å", "on_the_relaxed_bare_face": "each element's outermost atom lies at a depth of 0.0 Å for Si and 0.1 Å for Ni", "note": "The lattice lengths are the unstrained crystal's, and the bare levels the strained film's.", "bare_work_function_eV": 4.65}, "fit": "3 cells of NiSi₂(110) on 3 of MgF₂(110), with [1-1-2] along [1-10], in 58.9 Å² and 171 atoms; the film is strained by −1.5% and −2.5% in the plane and +1.8% along its normal", "values": {"electron_barrier_eV": 2.7, "hole_barrier_eV": 6.93, "work_of_separation_J_per_m2": 0.35, "shortest_distance_across_A": 2.31, "interface_dipole_eV": 0.21}, "standard_errors": {}, "definitions": {"electron_barrier_eV": "The substrate's conduction edge less the Fermi level.", "hole_barrier_eV": "The Fermi level less the substrate's valence edge.", "work_of_separation_J_per_m2": "The energy to part the interface into two relaxed slabs, with the film still strained.", "shortest_distance_across_A": "The shortest distance between an atom of the substrate and one of the film.", "interface_dipole_eV": "How far joining raises the film's levels against the substrate's, from where a common vacuum level puts them."}, "search": ["the learned potential PET-MAD, with D3's dispersion, relaxed 32 placings, and has a work of separation of 0.39 J/m² for this one", "MgF₂ ends, before relaxing and in one cell of its face, in F, Mg₂F₂ at 1.3 Å, F at 2.6 Å", "NiSi₂ ends, before relaxing and in one cell of its face, in NiSi₂, NiSi₂ at 1.9 Å"], "other_endings": [], "bonding": "shortest distance across 2.31 Å (Ni–F, the film's atom first); contacts within 1.17 times their covalent radii and 0.7 Å of both atoms' shortest: none", "structure": {"cell_A": [[0.0, 6.486, 0.0], [-9.08, 0.0, 0.0], [0.0, 0.0, 46.08]], "symbols": "F Mg Mg F F F F Mg Mg F F F F Mg Mg F F F F Mg Mg F F F F Mg Mg F F F F Mg Mg F F F F Mg Mg F F F F Mg Mg F F F F Mg Mg F F F F Mg Mg F F F F Mg Mg F F F F Mg Mg F F F F Mg Mg F F F F Mg Mg F F F F Mg Mg F F F F Mg Mg F F F F Mg Mg F F F F Mg Mg F F F Ni Si Si Ni Si Si Ni Si Si Ni Si Si Ni Si Si Ni Si Si Ni Si Si Ni Si Si Ni Si Si Ni Si Si Ni Si Si Ni Si Si Ni Si Si Ni Si Si Ni Si Si Ni Si Si Ni Si Si Ni Si Si Ni Si Si Ni Si Si Ni Si Si", "substrate_atoms": 108, "positions_from_the_learned_potential_A": [[-6.06, 0.01, 6.65], [-6.05, 3.24, 8.06], [-4.54, 0.0, 7.8], [-4.54, 2.02, 7.85], [-4.54, 4.47, 7.84], [-6.06, 6.48, 9.21], [-6.05, 3.25, 9.96], [-6.05, 0.0, 11.18], [-4.54, 3.24, 11.26], [-4.54, 5.2, 11.22], [-4.54, 1.29, 11.21], [-6.05, 3.24, 12.51], [-6.05, 0.0, 13.19], [-6.05, 3.24, 14.47], [-4.54, 0.0, 14.47], [-4.54, 1.96, 14.47], [-4.54, 4.52, 14.47], [-6.05, 0.0, 15.75], [-6.05, 3.24, 16.44], [-6.05, 0.0, 17.72], [-4.54, 3.24, 17.72], [-4.54, 5.21, 17.72], [-4.54, 1.28, 17.72], [-6.05, 3.24, 19.0], [-6.05, 0.0, 19.68], [-6.05, 3.24, 20.96], [-4.54, 6.48, 20.93], [-4.54, 1.96, 20.99], [-4.54, 4.53, 20.99], [-6.05, 6.48, 22.25], [-6.05, 3.23, 22.94], [-6.05, 6.47, 24.18], [-4.53, 3.24, 24.27], [-4.53, 5.24, 24.32], [-4.54, 1.23, 24.37], [-6.04, 3.28, 25.45], [-3.03, 0.01, 6.65], [-3.02, 3.24, 8.06], [-1.52, 0.0, 7.8], [-1.51, 2.02, 7.85], [-1.51, 4.47, 7.84], [-3.03, 6.48, 9.21], [-3.03, 3.25, 9.96], [-3.03, 0.0, 11.18], [-1.51, 3.24, 11.26], [-1.51, 5.2, 11.22], [-1.51, 1.29, 11.21], [-3.03, 3.24, 12.51], [-3.03, 0.0, 13.19], [-3.03, 3.24, 14.47], [-1.51, 0.0, 14.47], [-1.51, 1.96, 14.47], [-1.51, 4.52, 14.47], [-3.03, 0.0, 15.75], [-3.03, 3.24, 16.44], [-3.03, 0.0, 17.72], [-1.51, 3.24, 17.72], [-1.51, 5.21, 17.72], [-1.51, 1.28, 17.72], [-3.03, 3.24, 19.0], [-3.03, 0.0, 19.68], [-3.03, 3.24, 20.96], [-1.51, 0.0, 20.93], [-1.51, 1.96, 20.99], [-1.52, 4.53, 20.99], [-3.03, 6.48, 22.26], [-3.03, 3.24, 22.95], [-3.02, 6.48, 24.19], [-1.52, 3.25, 24.27], [-1.5, 5.25, 24.37], [-1.52, 1.25, 24.32], [-3.03, 3.24, 25.5], [-0.0, 0.01, 6.65], [-9.08, 3.24, 8.06], [-7.57, 0.0, 7.8], [-7.56, 2.02, 7.85], [-7.56, 4.47, 7.84], [-0.0, 6.48, 9.21], [-0.0, 3.25, 9.96], [-9.08, 0.0, 11.18], [-7.57, 3.24, 11.26], [-7.57, 5.2, 11.22], [-7.57, 1.29, 11.21], [0.0, 3.24, 12.51], [0.0, 0.0, 13.19], [0.0, 3.24, 14.47], [-7.57, 0.0, 14.47], [-7.57, 1.96, 14.47], [-7.57, 4.52, 14.47], [0.0, 0.0, 15.75], [0.0, 3.24, 16.44], [0.0, 0.0, 17.72], [-7.57, 3.24, 17.72], [-7.57, 5.21, 17.72], [-7.57, 1.28, 17.72], [0.0, 3.24, 19.0], [0.0, 0.0, 19.68], [-9.08, 3.24, 20.96], [-7.57, 6.49, 20.93], [-7.57, 1.96, 20.99], [-7.56, 4.53, 20.98], [-0.0, 6.48, 22.25], [-0.0, 3.25, 22.94], [-9.08, 0.01, 24.18], [-7.57, 3.24, 24.27], [-7.58, 5.24, 24.34], [-7.55, 1.24, 24.33], [-0.01, 3.19, 25.45], [-3.03, 3.25, 39.32], [-3.72, 5.48, 39.43], [-2.33, 1.01, 39.43], [-3.03, 0.0, 37.35], [-0.74, 0.01, 37.5], [-2.28, 4.32, 37.5], [-3.03, 3.25, 35.52], [-3.77, 5.41, 35.52], [-2.28, 1.08, 35.52], [-3.03, 0.01, 33.62], [-0.74, 0.02, 33.62], [-2.29, 4.31, 33.62], [-3.02, 3.25, 31.68], [-3.77, 5.41, 31.7], [-2.28, 1.08, 31.7], [-3.03, 0.01, 29.85], [-0.73, 0.01, 29.75], [-2.29, 4.3, 29.68], [-3.03, 3.25, 27.81], [-3.75, 5.5, 27.81], [-2.3, 0.99, 27.81], [-6.05, 5.41, 39.32], [-6.75, 1.16, 39.43], [-5.35, 3.17, 39.43], [-6.05, 2.17, 37.35], [-3.77, 2.18, 37.5], [-5.31, 6.48, 37.5], [-6.05, 5.41, 35.52], [-6.8, 1.09, 35.52], [-5.31, 3.24, 35.52], [-6.05, 2.17, 33.62], [-3.76, 2.18, 33.62], [-5.31, 6.47, 33.62], [-6.05, 5.41, 31.71], [-6.8, 1.09, 31.72], [-5.3, 3.25, 31.72], [-6.05, 2.17, 29.89], [-3.76, 2.19, 29.68], [-5.32, 6.48, 29.75], [-6.05, 5.42, 27.92], [-6.75, 1.15, 27.83], [-5.39, 3.16, 27.81], [-0.0, 1.08, 39.32], [-0.7, 3.32, 39.43], [-8.38, 5.33, 39.43], [-9.08, 4.33, 37.35], [-6.79, 4.34, 37.5], [-8.34, 2.16, 37.5], [-9.08, 1.09, 35.52], [-0.75, 3.25, 35.52], [-8.33, 5.41, 35.52], [-9.08, 4.33, 33.62], [-6.79, 4.34, 33.62], [-8.34, 2.15, 33.62], [-9.08, 1.08, 31.71], [-0.75, 3.25, 31.71], [-8.33, 5.4, 31.72], [-0.01, 4.33, 29.89], [-6.79, 4.34, 29.74], [-8.34, 2.15, 29.74], [-9.08, 1.07, 27.92], [-0.66, 3.33, 27.82], [-8.38, 5.34, 27.83]], "relaxed_positions_A": [[-6.06, 0.01, 6.65], [-6.05, 3.24, 8.06], [-4.54, 0.0, 7.8], [-4.54, 2.02, 7.85], [-4.54, 4.47, 7.84], [-6.06, 6.48, 9.21], [-6.05, 3.25, 9.96], [-6.05, 0.0, 11.18], [-4.54, 3.24, 11.26], [-4.54, 5.2, 11.22], [-4.54, 1.29, 11.21], [-6.05, 3.24, 12.51], [-6.05, 0.0, 13.19], [-6.05, 3.24, 14.47], [-4.54, 0.0, 14.47], [-4.54, 1.96, 14.47], [-4.54, 4.52, 14.47], [-6.05, 0.0, 15.75], [-6.05, 3.24, 16.44], [-6.05, 0.0, 17.72], [-4.54, 3.24, 17.72], [-4.54, 5.21, 17.72], [-4.54, 1.28, 17.72], [-6.05, 3.24, 19.0], [-6.05, 0.0, 19.68], [-6.05, 3.24, 20.97], [-4.54, 6.48, 20.96], [-4.54, 1.96, 20.96], [-4.54, 4.53, 20.96], [-6.05, 6.48, 22.26], [-6.05, 3.23, 22.92], [-6.05, 6.47, 24.21], [-4.53, 3.24, 24.29], [-4.52, 5.24, 24.28], [-4.54, 1.24, 24.34], [-6.05, 3.31, 25.43], [-3.03, 0.01, 6.65], [-3.02, 3.24, 8.06], [-1.52, 0.0, 7.8], [-1.51, 2.02, 7.85], [-1.51, 4.47, 7.84], [-3.03, 6.48, 9.21], [-3.03, 3.25, 9.96], [-3.03, 0.0, 11.18], [-1.51, 3.24, 11.26], [-1.51, 5.2, 11.22], [-1.51, 1.29, 11.21], [-3.03, 3.24, 12.51], [-3.03, 0.0, 13.19], [-3.03, 3.24, 14.47], [-1.51, 0.0, 14.47], [-1.51, 1.96, 14.47], [-1.51, 4.52, 14.47], [-3.03, 0.0, 15.75], [-3.03, 3.24, 16.44], [-3.03, 0.0, 17.72], [-1.51, 3.24, 17.72], [-1.51, 5.21, 17.72], [-1.51, 1.28, 17.72], [-3.03, 3.24, 19.0], [-3.03, 0.0, 19.68], [-3.03, 3.24, 20.98], [-1.51, 0.0, 20.96], [-1.52, 1.96, 20.96], [-1.52, 4.53, 20.96], [-3.03, 6.49, 22.26], [-3.03, 3.24, 22.95], [-3.03, 6.49, 24.21], [-1.52, 3.25, 24.29], [-1.51, 5.25, 24.34], [-1.53, 1.25, 24.28], [-3.03, 3.24, 25.51], [-0.0, 0.01, 6.65], [-9.08, 3.24, 8.06], [-7.57, 0.0, 7.8], [-7.56, 2.02, 7.85], [-7.56, 4.47, 7.84], [-0.0, 6.48, 9.21], [-0.0, 3.25, 9.96], [-9.08, 0.0, 11.18], [-7.57, 3.24, 11.26], [-7.57, 5.2, 11.22], [-7.57, 1.29, 11.21], [0.0, 3.24, 12.51], [0.0, 0.0, 13.19], [0.0, 3.24, 14.47], [-7.57, 0.0, 14.47], [-7.57, 1.96, 14.47], [-7.57, 4.52, 14.47], [0.0, 0.0, 15.75], [0.0, 3.24, 16.44], [0.0, 0.0, 17.72], [-7.57, 3.24, 17.72], [-7.57, 5.21, 17.72], [-7.57, 1.28, 17.72], [0.0, 3.24, 19.0], [0.0, 0.0, 19.68], [-9.08, 3.25, 20.97], [-7.57, 6.49, 20.96], [-7.57, 1.96, 20.96], [-7.57, 4.53, 20.96], [-0.0, 6.49, 22.26], [-0.01, 3.25, 22.92], [-9.08, 0.02, 24.21], [-7.57, 3.24, 24.28], [-7.59, 5.25, 24.3], [-7.55, 1.24, 24.3], [-0.0, 3.17, 25.43], [-3.03, 3.24, 39.4], [-3.73, 5.48, 39.5], [-2.33, 1.01, 39.51], [-3.03, 0.0, 37.42], [-0.74, 0.01, 37.58], [-2.29, 4.32, 37.58], [-3.03, 3.25, 35.6], [-3.77, 5.41, 35.6], [-2.28, 1.08, 35.6], [-3.03, 0.0, 33.69], [-0.74, 0.02, 33.69], [-2.29, 4.31, 33.69], [-3.03, 3.25, 31.74], [-3.76, 5.43, 31.75], [-2.29, 1.07, 31.75], [-3.03, 0.0, 29.89], [-0.72, 0.02, 29.79], [-2.3, 4.3, 29.71], [-3.03, 3.25, 27.82], [-3.74, 5.49, 27.85], [-2.31, 1.0, 27.85], [-6.06, 5.41, 39.4], [-6.75, 1.16, 39.5], [-5.35, 3.17, 39.51], [-6.05, 2.17, 37.42], [-3.77, 2.17, 37.58], [-5.31, 6.48, 37.58], [-6.05, 5.41, 35.6], [-6.8, 1.09, 35.6], [-5.31, 3.24, 35.6], [-6.05, 2.17, 33.69], [-3.76, 2.18, 33.69], [-5.31, 6.47, 33.69], [-6.05, 5.41, 31.78], [-6.79, 1.1, 31.77], [-5.32, 3.23, 31.78], [-6.05, 2.16, 29.94], [-3.75, 2.19, 29.71], [-5.33, 6.47, 29.79], [-6.05, 5.42, 27.94], [-6.74, 1.15, 27.86], [-5.39, 3.17, 27.9], [-0.0, 1.08, 39.4], [-0.7, 3.32, 39.5], [-8.38, 5.33, 39.51], [-9.08, 4.33, 37.42], [-6.79, 4.34, 37.58], [-8.34, 2.15, 37.58], [-9.08, 1.08, 35.6], [-0.75, 3.25, 35.6], [-8.33, 5.4, 35.6], [-9.08, 4.33, 33.69], [-6.79, 4.34, 33.69], [-8.34, 2.15, 33.69], [-9.08, 1.08, 31.78], [-0.74, 3.26, 31.78], [-8.35, 5.39, 31.77], [-0.0, 4.33, 29.94], [-6.78, 4.35, 29.78], [-8.35, 2.15, 29.78], [-9.08, 1.08, 27.94], [-0.66, 3.32, 27.9], [-8.39, 5.34, 27.86]], "largest_force_eV_per_A": 0.018}, "run_times": ["structure search with the learned potential PET-MAD and D3 (171 atoms): 275 s on 16 vCPUs (AMD EPYC).", "r²SCAN+rVV10 potentials and edges of a bulk crystal in our DFT code (6 atoms): 3 s on 16 vCPUs (AMD EPYC).", "HSE06 band edges of a bulk crystal in our DFT code (6 atoms): 5 s on 16 vCPUs (Intel Xeon).", "r²SCAN+rVV10 relaxation of a slab in our DFT code, 3 runs (63 to 171 atoms): 67 to 579 s each on 16 vCPUs (AMD EPYC).", "r²SCAN+rVV10 single point of a slab in our DFT code, 3 runs (63 to 171 atoms): 91 to 314 s each on 16 vCPUs (AMD EPYC)."]}